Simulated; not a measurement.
{"title": "B dissolved in Nb₄N₃, between its sites and at its vacancies", "series": ["B in conducting nitrides, at vacancies", "B in conducting nitrides, between the sites", "Light impurities in Nb₄N₃, at N vacancies", "Light impurities in Nb₄N₃, at Nb vacancies", "Light impurities in Nb₄N₃, between the sites"], "method": "Plane-wave PAW DFT in VASP 6.6.1, in a neutral periodic cell of the ideal crystal, of fixed size, with no spin–orbit coupling. The supercells have no spin, though PBEsol tested the guest's main structures for a moment. The learned potentials PET-OMat-S 1.0 and PET-MAD-S 1.6 proposed structures and shaped the optimiser's steps, and give none of the values. r²SCAN relaxed them with quicker settings: a coarse 2×2×2 k-mesh, a smearing of 0.2 eV, a cutoff of 400 eV, and softer PAW datasets, some with fewer semicore shells. Those also gave the guest's force constants, by central differences with the host held still. Its final energies are single points at 500 eV, with the recommended or harder datasets, on a 5×5×5 mesh in the coarse mesh's density (Harris's energy), extrapolated from a smearing of 0.1 eV to none. For those each structure was given any symmetry that it had within 0.1 Å, and stretched to those datasets' lattice, which was relaxed at 800 eV. r²SCAN+rVV10, PBEsol and RPBE gave single points at those structures on the coarse mesh, stretched to each one's own lattice (for r²SCAN+rVV10 only to first order, by the pressure), and take r²SCAN's correction for the mesh and its force constants. Each relaxed its own gases and elements.", "search": "Each potential relaxed the guest from starts all over the crystal and within 2.8 Å of each vacancy, and shook the lowest forms. Forms with a neighbour of another element in the vacancy, and the guest at that neighbour's site, were also sought. r²SCAN screened the unlike low ones by single points, and relaxed the likeliest. A lower form can be missed, and the guest meets no other defect or guest. Twenty random cases were searched again, harder and from another seed but with the same potentials. They gave no lower interstitial, and one trap that was 0.04 eV lower. ", "definitions": "A solution energy is that of putting one guest atom in the crystal, in the lowest form found, and is positive where that costs energy. It's static unless it has the zero-point energies, of the guest and the gas alone. At a vacancy the guest may take the empty site or lie beside it, and the removed atom joins its own pure element (N₂ gas; body-centred cubic Nb), so those energies are lower in a crystal that is poor in that element, and the sites are not for one equilibrium. A binding energy is that gained when an interstitial guest meets a vacancy that is already there. A solubility is the guests per host atom in equilibrium with 1 bar of each named gas, for an ideal gas and guests that don't meet. Above about −2 it only says how far the guest's activity must fall for the solution to be dilute, and any compound that the guest forms with the host would cap it. Values at a temperature count the guest's own harmonic vibrations and its equivalent places, but not the host's vibrations, expansion, melting or changes of phase, which can be worth a decade or two. A relaxation volume is the defect's swelling of the crystal at a fixed shape: the rise in the cell's pressure times its volume, over the bulk modulus for an even scaling of the perfect crystal. A free crystal's can differ much where the crystal is anisotropic or its atoms shift under pressure, and a small one even in sign. The strain energy is roughly what the even swelling would release, and hasn't been taken off.", "known_errors": "We found no sound measurement for this sort of guest and host, so these values are unchecked. In tests, a still finer mesh moved solution and binding energies by up to 0.07 eV (6%) in eight cases, harder datasets at 600 eV by up to 0.04 eV (1%) in six, and a self-consistent density moved five solution energies by up to 0.03 eV (1%). Seventeen metals' vacancies were within 3% of a second program's. The fine mesh's own correction can be 0.6 eV (20 to 60%), so the other methods, which borrow it, aren't wholly independent. The cell's size wasn't tested. Relaxation volumes come from the coarse mesh, and were up to 12% off for five interstitials, and probably about 20% for copper's vacancy, though one doubtful test gave 50%.", "host": {"name": "Nb₄N₃", "structure": "Nb₄N₃ type, which is rock salt with ordered vacancies on a quarter of the nitrogen sites", "space_group": "I4/mmm (139)", "r²SCAN lattice constants, Å": [4.394, 4.394, 8.611], "r²SCAN bulk modulus, under a uniform stretch with no relaxation, GPa": 301, "supercell": "112 sites, about 12 Å or more from their images", "formation energy, eV per atom": {"r²SCAN": -1.14, "r²SCAN+rVV10": -1.21, "PBEsol": -1.19, "RPBE": -0.85}, "r²SCAN mean Bader charges, e": {"Nb": 1.34, "N": -1.79}}, "forms": {"as an interstitial": {"solution energy, eV": {"from α-rhombohedral B": {"static": {"r²SCAN": -0.73, "r²SCAN+rVV10": -0.75, "PBEsol": -0.97, "RPBE": -0.82}}, "from B₂H₆, leaving H₂": {"static": {"r²SCAN": -0.6, "r²SCAN+rVV10": -0.71, "PBEsol": -0.91, "RPBE": -0.68}, "with zero-point energies": {"r²SCAN": -0.92, "r²SCAN+rVV10": -1.03, "PBEsol": -1.22, "RPBE": -0.99}}}, "agreement": "r²SCAN, r²SCAN+rVV10, PBEsol and RPBE put the static solution energy from α-rhombohedral B from -0.97 to -0.73 eV, a spread of 33% of r²SCAN's value.", "log₁₀ of the solubility in this form": {"under B₂H₆ and H₂": {"100 °C": {"r²SCAN": 14.9, "r²SCAN+rVV10": 16.3, "PBEsol": 19.0, "RPBE": 15.8}, "400 °C": {"r²SCAN": 10.1, "r²SCAN+rVV10": 10.9, "PBEsol": 12.3, "RPBE": 10.6}, "800 °C": {"r²SCAN": 8.0, "r²SCAN+rVV10": 8.5, "PBEsol": 9.4, "RPBE": 8.3}}}, "r²SCAN's lowest form": {"form": "The guest lies 2.07 Å from the nearest site, which is one of Nb.", "guest's nearest atoms' distances, Å": {"Nb": [2.18, 2.18, 2.25, 2.25, 2.25, 2.25]}, "guest's Bader charge, e": -1.44, "guest's Bader volume, Å³": 10.5, "quanta of the guest's vibrations, meV": [79, 79, 93], "relaxation volume, Å³": 5.4, "strain energy of the fixed cell, eV": 0.02, "atoms around the guest (x y z from it, Å)": "Nb 0.00 0.00 2.18; Nb 0.00 0.00 -2.18; Nb 2.25 0.00 0.00; Nb 0.00 -2.25 0.00; Nb 0.00 2.25 0.00; Nb -2.25 0.00 0.00; N 2.22 0.00 -2.18; N 0.00 2.22 2.18; N 0.00 -2.22 -2.18; N -2.22 0.00 2.18; N 2.22 0.00 2.18; N 0.00 -2.22 2.18; N 0.00 2.22 -2.18; N -2.22 0.00 -2.18; N 2.22 2.22 0.00; N -2.22 -2.22 0.00; N 2.22 -2.22 0.00; N -2.22 2.22 0.00"}}, "at the N vacancy": {"site": "N has 2 kinds of site, and its lowest vacancy found is on the Wyckoff site 4d alone, and on the site 2a with the guest, so the binding energy includes that move.", "lone vacancy's formation energy, eV": {"r²SCAN": 2.46, "r²SCAN+rVV10": 2.64, "PBEsol": 2.58, "RPBE": 1.76}, "solution energy, with the making of the vacancy, eV": {"from α-rhombohedral B": {"static": {"r²SCAN": 1.73, "r²SCAN+rVV10": 1.9, "PBEsol": 1.78, "RPBE": 1.0}}, "from B₂H₆, leaving H₂": {"static": {"r²SCAN": 1.85, "r²SCAN+rVV10": 1.93, "PBEsol": 1.84, "RPBE": 1.13}, "with zero-point energies": {"r²SCAN": 1.54, "r²SCAN+rVV10": 1.62, "PBEsol": 1.53, "RPBE": 0.83}}}, "binding energy, eV": {"static": {"r²SCAN": 0.01, "r²SCAN+rVV10": -0.01, "PBEsol": -0.17, "RPBE": -0.05}, "with zero-point energies": {"r²SCAN": 0.01, "r²SCAN+rVV10": -0.01, "PBEsol": -0.17, "RPBE": -0.06}}, "agreement": "r²SCAN, r²SCAN+rVV10, PBEsol and RPBE put the static binding energy from -0.17 to 0.01 eV, and differ on its sign.", "note": "The guest is hardly bound, or repelled, at the places tried near that vacancy, and one further off may bind it more.", "in r²SCAN": {"form": "The guest is on a site of N, 0.0 Å from its centre.", "guest's nearest atoms' distances, Å": {"Nb": [2.15, 2.15, 2.25, 2.25, 2.25, 2.25]}, "guest's Bader charge, e": -1.59, "guest's Bader volume, Å³": 10.8, "quanta of the guest's vibrations, meV": [81, 81, 91], "relaxation volume, Å³": 4.3, "strain energy of the fixed cell, eV": 0.01, "atoms around the guest (x y z from it, Å)": "Nb 0.00 0.00 2.15; Nb 0.00 0.00 -2.15; Nb 0.00 -2.25 0.00; Nb 2.25 0.00 0.00; Nb -2.25 0.00 0.00; Nb 0.00 2.25 0.00; N 0.00 2.22 2.19; N 0.00 -2.22 -2.19; N -2.22 0.00 2.19; N 2.22 0.00 -2.19; N 2.22 0.00 2.19; N 0.00 -2.22 2.19; N -2.22 0.00 -2.19; N 0.00 2.22 -2.19"}}, "at the Nb vacancy": {"site": "Nb has 2 kinds of site, and its lowest vacancy found is on the Wyckoff site 4e with or without the guest.", "lone vacancy's formation energy, eV": {"r²SCAN": 1.65, "r²SCAN+rVV10": 1.87, "PBEsol": 2.04, "RPBE": 1.31}, "solution energy, with the making of the vacancy, eV": {"from α-rhombohedral B": {"static": {"r²SCAN": 0.83, "r²SCAN+rVV10": 1.0, "PBEsol": 1.18, "RPBE": 0.55}}, "from B₂H₆, leaving H₂": {"static": {"r²SCAN": 0.95, "r²SCAN+rVV10": 1.03, "PBEsol": 1.23, "RPBE": 0.69}, "with zero-point energies": {"r²SCAN": 0.62, "r²SCAN+rVV10": 0.7, "PBEsol": 0.91, "RPBE": 0.37}}}, "binding energy, eV": {"static": {"r²SCAN": 0.09, "r²SCAN+rVV10": 0.12, "PBEsol": -0.11, "RPBE": -0.07}, "with zero-point energies": {"r²SCAN": 0.1, "r²SCAN+rVV10": 0.14, "PBEsol": -0.1, "RPBE": -0.05}}, "agreement": "r²SCAN, r²SCAN+rVV10, PBEsol and RPBE put the static binding energy from -0.11 to 0.12 eV, a spread of 256% of r²SCAN's value, and differ on its sign.", "note": "The guest is hardly bound, or repelled, at the places tried near that vacancy, and one further off may bind it more.", "log₁₀ of the vacancies per host atom that would trap half of the guests": {"100 °C": {"r²SCAN": -2.3, "r²SCAN+rVV10": -2.8, "PBEsol": 0.4, "RPBE": -0.2}, "400 °C": {"r²SCAN": -1.7, "r²SCAN+rVV10": -2.0, "PBEsol": -0.2, "RPBE": -0.5}, "800 °C": {"r²SCAN": -1.4, "r²SCAN+rVV10": -1.6, "PBEsol": -0.5, "RPBE": -0.7}}, "in r²SCAN": {"form": "The guest lies 1.92 Å from the nearest site, which is one of Nb. Site with no atom of its own within 0.7 Å: Nb (1.9 Å from the guest).", "guest's nearest atoms' distances, Å": {"Nb": [2.21, 2.21, 2.21, 2.21, 2.3]}, "guest's Bader charge, e": -1.14, "guest's Bader volume, Å³": 12.0, "quanta of the guest's vibrations, meV": [59, 81, 81], "relaxation volume, Å³": 0.4, "strain energy of the fixed cell, eV": 0.0, "atoms around the guest (x y z from it, Å)": "Nb 0.00 -2.21 -0.11; Nb 2.21 0.00 -0.11; Nb -2.21 0.00 -0.11; Nb 0.00 2.21 -0.11; Nb 0.00 0.00 -2.30; N 0.00 2.27 2.05; N -2.27 0.00 2.05; N 2.27 0.00 2.05; N 0.00 -2.27 2.05; N -2.22 -2.22 -0.17; N 2.22 2.22 -0.17; N 2.22 -2.22 -0.17; N -2.22 2.22 -0.17; N 0.00 -2.21 -2.30; N 2.21 0.00 -2.30; N -2.21 0.00 -2.30; N 0.00 2.21 -2.30"}}}, "run_times": ["a perfect crystal, relaxed in r²SCAN in VASP, 4 runs (1 to 12 atoms): 56 to 2,608 s each on 32 vCPUs (AMD EPYC, Intel Xeon).", "a perfect crystal, relaxed in PBEsol in VASP, 3 runs (1 to 12 atoms): 43 to 1,751 s each on 32 vCPUs (AMD EPYC, Intel Xeon).", "a perfect crystal, relaxed in RPBE in VASP, 3 runs (1 to 12 atoms): 41 to 1,654 s each on 32 vCPUs (AMD EPYC, Intel Xeon).", "a perfect crystal, relaxed in r²SCAN+rVV10 in VASP, 3 runs (1 to 12 atoms): 102 to 1,977 s each on 32 vCPUs (AMD EPYC, Intel Xeon).", "a reference gas, relaxed in r²SCAN in VASP, with its vibrations, 3 runs (2 to 8 atoms): 197 to 926 s each on 16 vCPUs (AMD EPYC).", "a reference gas, relaxed in PBEsol in VASP, with its vibrations, 3 runs (2 to 8 atoms): 131 to 347 s each on 16 vCPUs (AMD EPYC).", "a reference gas, relaxed in RPBE in VASP, with its vibrations, 3 runs (2 to 8 atoms): 90 to 338 s each on 16 vCPUs (AMD EPYC).", "a reference gas, relaxed in r²SCAN+rVV10 in VASP, with its vibrations, 3 runs (2 to 8 atoms): 550 to 2,376 s each on 16 vCPUs (AMD EPYC).", "single points in r²SCAN and r²SCAN+rVV10 in VASP, with Bader charges by critic2, and r²SCAN's levels on the fine mesh, 8 runs (111 to 113 atoms): 3,075 to 11,667 s each on 32 vCPUs (AMD EPYC, Intel Xeon).", "a PBEsol single point in VASP, on the coarse mesh, 8 runs (111 to 113 atoms): 981 to 1,359 s each on 16 vCPUs (AMD EPYC, Intel Xeon).", "a RPBE single point in VASP, on the coarse mesh, 8 runs (111 to 113 atoms): 964 to 1,580 s each on 16 vCPUs (AMD EPYC, Intel Xeon).", "a search for forms and paths with the learned potential PET-OMat-S 1.0, which only proposes structures (113 atoms): 2,688 s on 8 vCPUs (AMD EPYC).", "a search for forms and paths with the learned potential PET-MAD-S 1.6, which only proposes structures (113 atoms): 2,196 s on 8 vCPUs (AMD EPYC).", "the choice of the next runs, with any further paths from the learned potential PET-OMat-S 1.0, 7 runs: 2 to 7 s each on 4 vCPUs (AMD EPYC, Intel Xeon).", "a r²SCAN single point in VASP, to screen a proposed structure, 90 runs (111 to 113 atoms): 628 to 1,771 s each on 16 vCPUs (AMD EPYC, Intel Xeon).", "a r²SCAN relaxation in VASP, with the guest's force constants, 5 runs (112 to 113 atoms): 3,937 to 7,893 s each on 32 vCPUs (AMD EPYC).", "a r²SCAN search for a saddle in VASP, with the guest's force constants and a descent to its ends, 2 runs (113 atoms): 8,805 to 12,588 s each on 32 vCPUs (AMD EPYC).", "PBEsol single points in VASP, with and without spin, 4 runs (112 to 113 atoms): 1,834 to 3,780 s each on 16 vCPUs (AMD EPYC, Intel Xeon).", "a search for single sites' forms with the learned potential PET-MAD-S 1.6, which only proposes structures, 2 runs (111 atoms): 788 to 935 s each on 4 vCPUs (AMD EPYC).", "a search for single sites' forms with the learned potential PET-OMat-S 1.0, which only proposes structures, 2 runs (111 atoms): 442 to 604 s each on 4 vCPUs (AMD EPYC).", "a r²SCAN relaxation in VASP, 4 runs (111 atoms): 1,963 to 5,336 s each on 32 vCPUs (AMD EPYC, Intel Xeon).", "a search for the guest's forms at a vacancy with the learned potential PET-OMat-S 1.0, which only proposes structures, 4 runs (112 atoms): 144 to 246 s each on 8 vCPUs (AMD EPYC, Intel Xeon).", "a search for the guest's forms at a vacancy with the learned potential PET-MAD-S 1.6, which only proposes structures, 2 runs (112 atoms): 206 to 288 s each on 8 vCPUs (Intel Xeon)."]}